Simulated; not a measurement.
{"formula": "Cs3TcH8", "space_group": "I-42m", "property": "band gap", "method": {"name": "HSE06, without phonons or spin–orbit coupling, but for the values that name the coupling", "program": "dft", "known_error": "In our tests on 150 semiconductors to which it gave 1 to 4 eV, HSE06 missed the measured gap by 0.3 eV on average, and was up to about 1 eV too narrow in ionic ones."}, "structure": {"cell": {"a": 6.885, "c": 8.622}, "sites": [["Cs", "2a", 0, 0, 0], ["Cs", "4d", 0, 0.5, 0.25], ["Tc", "2b", 0, 0, 0.5], ["H", "8i", 0.0987, 0.0987, 0.3396], ["H", "8i", 0.1728, 0.1728, 0.549]], "relaxed_in": "r²SCAN", "starting_structure": "a guess, made by putting other elements into another crystal's structure, and relaxing or resizing it with learned potentials"}, "values": {"band_gap_eV": 3.17, "gap_type": "direct", "valence_top_at": "Γ", "conduction_bottom_at": "Γ", "least_direct_gap_eV": 3.17, "band_gap_with_spin_orbit_eV": 3.18}, "ground_state": {"method": "r²SCAN", "program": "dft", "energy_above_hull_meV_per_atom": 0, "band_gap_eV": 2.2, "magnetic_order": "none"}, "notes_on_the_results": {"notes": ["The gap with spin–orbit coupling is HSE06's, plus the 0.01 eV that the coupling adds to the gap in r²SCAN on this structure."]}, "run_times": {"this_property": ["HSE06 single point with band energies (12 atoms, 75 k-points, bands at 6 k-points): 23 s on 16 vCPUs (Intel Xeon).", "r²SCAN+SOC single point with band energies (12 atoms, 75 k-points, with a search for the band edges over many further k-points): 23 s on 16 vCPUs (Intel Xeon).", "Together these used 12 vCPU-minutes.", "Of these, the runs added for a study of the band edges with spin–orbit coupling (methods run: r²SCAN+SOC) used 6.1 vCPU-minutes.", "A calculation may also rest on runs that weren't added for it."]}}